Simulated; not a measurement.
{"series": "Competing phases: rock-salt CaO with 8 M for Ca in 16 formula units, with its cations in a quasi-random order, stress-free", "what_changes": "M", "about": "These values are gathered from the members' own records, and the series may have further members that aren't given here. A pair of members is compared in the methods that have both. The methods disagree on it if two put it in opposite orders, each by more than any stated margin, and it's otherwise too close to tell if one is within that margin. Signs are counted likewise. A percentage is null where the mean size is within the margin. Agreement between methods doesn't show that they're right.", "quantities": [{"quantity": "its energy over the compounds into which it could split, in meV per formula unit", "methods_and_checks": ["DFT in VASP at 0 K, in small ordered cells, from structures that the learned potential PET-MAD proposed. Each functional has its own relaxations, but for HSE06, which is on the r²SCAN+rVV10 structures. For such cells it has no check against measurements. A doped cell is one arrangement in one shape of cell, either of which can decide the sign of a change."], "members": [{"member": "Ba", "note": "As the cell repeats, its added Ba atoms form an endless network of sites under 4 Å apart.", "r²SCAN+rVV10": 234.0, "PBEsol": 205.8, "LDA": 219.6, "HSE06": 225.8}, {"member": "Be", "note": "As the cell repeats, its added Be atoms form an endless network of sites under 4 Å apart. From some starts the learned potential relaxed the rock-salt cell into another structure, which it put about 92 meV per formula unit lower, so that cell is probably only metastable. The rock-salt cell is partly rebuilt, since its framework has 3 bonds that the ideal phase lacks.", "r²SCAN+rVV10": 390.2, "PBEsol": 363.8, "LDA": 404.5, "HSE06": 347.0}, {"member": "Sr", "note": "As the cell repeats, its added Sr atoms form an endless network of sites under 4 Å apart.", "r²SCAN+rVV10": 71.8, "PBEsol": 66.8, "LDA": 73.5, "HSE06": 68.0}, {"member": "Zn", "note": "As the cell repeats, its added Zn atoms form an endless network of sites under 4 Å apart.", "r²SCAN+rVV10": 189.1, "PBEsol": 191.7, "LDA": 197.2, "HSE06": 233.2}], "agreement": {"margin": 1.5, "all methods": {"on_each_member's_sign": {"agree": 4, "disagree": 0}, "on_each_pair's_order": {"agree": 5, "disagree": 1}}, "PBEsol against r²SCAN+rVV10": {"on_each_member's_sign": {"agree": 4, "disagree": 0}, "on_each_pair's_order": {"agree": 6, "disagree": 0}, "mean_difference": -14.2, "mean_absolute_difference_as_percent_of_the_mean_size": 7.0, "mean_absolute_difference_in_changes_between_members_as_percent_of_their_mean_size": 11.4}, "LDA against r²SCAN+rVV10": {"on_each_member's_sign": {"agree": 4, "disagree": 0}, "on_each_pair's_order": {"agree": 6, "disagree": 0}, "mean_difference": 2.43, "mean_absolute_difference_as_percent_of_the_mean_size": 4.3, "mean_absolute_difference_in_changes_between_members_as_percent_of_their_mean_size": 9.2}, "HSE06 against r²SCAN+rVV10": {"on_each_member's_sign": {"agree": 4, "disagree": 0}, "on_each_pair's_order": {"agree": 5, "disagree": 1}, "mean_difference": -2.77, "mean_absolute_difference_as_percent_of_the_mean_size": 11.2, "mean_absolute_difference_in_changes_between_members_as_percent_of_their_mean_size": 26.6}}}, {"quantity": "the wurtzite phase's energy over the rock-salt one's, in meV per formula unit", "methods_and_checks": ["DFT in VASP at 0 K, in small ordered cells, from structures that the learned potential PET-MAD proposed. Each functional has its own relaxations, but for HSE06, which is on the r²SCAN+rVV10 structures. Of the checks against measurements that bear on such cells, r²SCAN+rVV10 passed 1 and missed none, as the members' records say. A doped cell is one arrangement in one shape of cell, either of which can decide the sign of a change."], "members": [{"member": "Be", "note": "As the cell repeats, its added Be atoms form an endless network of sites under 4 Å apart. From some starts the learned potential relaxed the rock-salt cell into another structure, which it put about 92 meV per formula unit lower, so that cell is probably only metastable. The rock-salt cell is partly rebuilt, since its framework has 3 bonds that the ideal phase lacks. From some starts the learned potential relaxed the wurtzite cell into another structure, which it put about 45 meV per formula unit lower, so that cell is probably only metastable.", "r²SCAN+rVV10": -38.9, "PBEsol": -50.4, "LDA": -49.1, "HSE06": -52.1}, {"member": "Zn", "note": "As the cell repeats, its added Zn atoms form an endless network of sites under 4 Å apart.", "r²SCAN+rVV10": 73.1, "PBEsol": 15.1, "LDA": 44.5, "HSE06": -22.9}], "agreement": {"margin": 1.5, "all methods": {"on_each_member's_sign": {"agree": 1, "disagree": 1}, "on_each_pair's_order": {"agree": 1, "disagree": 0}}, "PBEsol against r²SCAN+rVV10": {"on_each_member's_sign": {"agree": 2, "disagree": 0}, "on_each_pair's_order": {"agree": 1, "disagree": 0}, "mean_difference": -34.8, "mean_absolute_difference_as_percent_of_the_mean_size": 62.1, "mean_absolute_difference_in_changes_between_members_as_percent_of_their_mean_size": 41.5}, "LDA against r²SCAN+rVV10": {"on_each_member's_sign": {"agree": 2, "disagree": 0}, "on_each_pair's_order": {"agree": 1, "disagree": 0}, "mean_difference": -19.4, "mean_absolute_difference_as_percent_of_the_mean_size": 34.6, "mean_absolute_difference_in_changes_between_members_as_percent_of_their_mean_size": 16.4}, "HSE06 against r²SCAN+rVV10": {"on_each_member's_sign": {"agree": 1, "disagree": 1}, "on_each_pair's_order": {"agree": 1, "disagree": 0}, "mean_difference": -54.6, "mean_absolute_difference_as_percent_of_the_mean_size": 97.5, "mean_absolute_difference_in_changes_between_members_as_percent_of_their_mean_size": 73.9}}}]}